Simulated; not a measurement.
{"material": "Pnma NiGe(001) on Fm-3m BaSe(100)", "family": "metals on semiconductors and insulators", "design": {"substrate": "BaSe", "film": "NiGe", "fit": 1}, "method": "One abrupt interface between two stoichiometric slabs in vacuum, at 0 K, with the film strained to the substrate. Indices are on the axes of each space group's standard setting. Each crystal was relaxed beforehand in r²SCAN+rVV10 in VASP. The learned potential PET-MAD ranked its faces and endings, and with D3 chose the arrangement, and but for magnetic metals and some other magnets set the film's thinning and inner displacements and each slab's far face, which DFT holds as they are. r²SCAN+rVV10 in our DFT code (PAW, 480 eV, dipole correction) relaxed up to 6 Å on each side of the interface, and the same atoms of each slab alone, for up to three pairs of endings. The values are those of the pair with the highest work of separation less the cost of its two cuts, which is the potential's less what the bare slabs gain in DFT. Band edges are those of the unstrained bulk crystals in HSE06, plus any spin–orbit shift from r²SCAN in VASP, lined up by the atoms' potentials in each slab's middle, and followed to the interface along any field there.", "check_against_measurements": {"summary": "The barriers were compared with published measurements on 249 pairs, whatever face was measured and with a pair's two barriers related by its measured gap, and were 0.45 eV off for electrons and 0.53 for holes (root mean square), with the largest misses on wide gaps. Their differences between two substrates under one metal beat predicting none, though for electrons only narrowly without the gaps of over 5 eV, but those between two metals on one substrate didn't: they were 0.44 eV off against 0.38, though 70% of those measured at 0.2 eV or more had the right sign. The works were compared with those of 62 pairs, mostly from liquid drops on ceramics or glass and then raised by 28% (the median by which the solid metals' calculated surface energies exceed their liquids' measured surface tensions), and were 0.76 J/m² too high on average, most of all on nitrides, SiC and diamond, and their differences were worse than predicting none (1.04 against 0.54 J/m²). The dipole is unchecked. Where two metals' barriers were calculated to differ by 0.65 eV or more, the measured difference was typically a third of that, so a ranking of metals is the calculation's, and may not hold in real contacts. The 25 electron barriers that were calculated at 0.6 eV or less, with 1.5 eV or more for holes, were 0.5 eV too low on average. About a fifth of the library was added after this comparison: most of its magnets, ordered alloys and semimetals, every crystal of over 24 atoms, and those with Pr, Nd or a noble gas. Eleven electron barriers with those metals, seven of them Cr's, were then 0.77 eV off, or 0.43 without Cr on BN, which was 2.2 eV too low. Three more were stopped unfinished.", "properties": {"electron barrier": {"bar": "missed, with an error in a change of substrate of 0.63 eV, against a bar of 0.40 and 1.31 for predicting no change", "least_change_taken_as_resolved": "0.65 eV"}, "hole barrier": {"bar": "missed, with an error in a change of substrate of 0.80 eV, against a bar of 0.40 and 1.71 for predicting no change", "least_change_taken_as_resolved": "0.8 eV"}}, "failed": {"a barrier's change between two metals on one substrate": "an error of 0.44 eV, against a bar of 0.40 and 0.38 for predicting no change", "work of separation": "an error in a change of 1.04 J/m², against a bar of 0.45 and 0.54 for predicting no change"}}, "known_limit": "Against measurements of liquid metals on crystals with a gap, this method's works of separation did worse than predicting no change. They are those of ideal, clean faces, and can be many times the measured ones, above all on diamond, SiC and nitrides. Our DFT code often warns that a k-mesh, which is shifted off Γ, lacks the crystal's symmetry. For 107 bulk crystals with that warning, the HSE06 gaps were within 0.1 eV of VASP's. Its effect on the slabs is untested.", "warnings": ["Nothing tests how far the two crystals would react in time, or whether this interface could be grown. Other faces, endings or oxygen contents can give very different values."], "substrate": {"formula": "BaSe", "space_group": "Fm-3m", "lattice_lengths_A": [6.609, 6.609, 6.609], "face": "(100)", "cells_in_the_ending": 1, "outer_planes_before_relaxing": "BaSe, BaSe at 3.3 Å", "on_the_relaxed_bare_face": "each element's outermost atom lies at a depth of 0.0 Å for Se and 0.0 Å for Ba", "hse06_gap_eV": 2.67, "r2scan_rvv10_gap_without_spin_orbit_coupling_eV": 2.31, "spin_orbit_coupling_included": true, "bare_ionisation_energy_eV": 4.77, "bare_electron_affinity_eV": 2.1}, "film": {"formula": "NiGe", "space_group": "Pnma", "lattice_lengths_A": [5.315, 3.426, 5.777], "face": "(001)", "cells_in_the_ending": 1, "outer_planes_before_relaxing": "Ge, Ni at 0.6 Å, Ni at 1.3 Å, Ge at 1.9 Å", "on_the_relaxed_bare_face": "each element's outermost atom lies at a depth of 0.0 Å for Ge and 0.8 Å for Ni", "note": "The lattice lengths are the unstrained crystal's, and the bare levels the strained film's.", "bare_work_function_eV": 4.55}, "fit": "6 cells of NiGe(001) on 5 of BaSe(100), with [100] along [01-3], in 109.2 Å² and 156 atoms; the film is strained by +1.7% and −1.7% in the plane and +0.2% along its normal", "values": {"electron_barrier_eV": 0.71, "hole_barrier_eV": 1.95, "work_of_separation_J_per_m2": 0.68, "shortest_distance_across_A": 2.55, "interface_dipole_eV": 1.73}, "standard_errors": {}, "definitions": {"electron_barrier_eV": "The substrate's conduction edge less the Fermi level.", "hole_barrier_eV": "The Fermi level less the substrate's valence edge.", "work_of_separation_J_per_m2": "The energy to part the interface into two relaxed slabs, with the film still strained.", "shortest_distance_across_A": "The shortest distance between an atom of the substrate and one of the film.", "interface_dipole_eV": "How far joining raises the film's levels against the substrate's, from where a common vacuum level puts them."}, "search": ["the learned potential PET-MAD, with D3's dispersion, relaxed 32 placings, and has a work of separation of 0.74 J/m² for this one", "BaSe ends, before relaxing and in one cell of its face, in BaSe, BaSe at 3.3 Å", "NiGe ends, before relaxing and in one cell of its face, in Ge, Ni at 0.6 Å, Ni at 1.3 Å, Ge at 1.9 Å"], "other_endings": [], "bonding": "shortest distance across 2.55 Å (Ge–Se, the film's atom first); contacts within 1.17 times their covalent radii and 0.7 Å of both atoms' shortest: Ge–Se 2.7 per nm² at 2.55–2.72 Å, Ni–Se 0.9 per nm² at 2.67 Å, Ge–Ba 4.6 per nm² at 3.14–3.77 Å, Ni–Ba 5.5 per nm² at 3.33–3.83 Å", "structure": {"cell_A": [[4.673, 9.347, 0.0], [-9.347, 4.673, 0.0], [0.0, 0.0, 43.2]], "symbols": "Ba Se Ba Se Ba Se Ba Se Ba Se Ba Se Ba Se Ba Se Ba Se Ba Se Ba Se Ba Se Ba Se Ba Se Ba Se Ba Se Ba Se Ba Se Ba Se Ba Se Ba Se Ba Se Ba Se Ba Se Ba Se Ba Se Ba Se Ba Se Ba Se Ba Se Ge Ni Ni Ge Ge Ni Ni Ge Ge Ni Ni Ge Ge Ni Ni Ge Ge Ni Ni Ge Ge Ni Ni Ge Ge Ni Ni Ge Ge Ni Ni Ge Ge Ni Ni Ge Ge Ni Ni Ge Ge Ni Ni Ge Ge Ni Ni Ge Ge Ni Ni Ge Ge Ni Ni Ge Ge Ni Ni Ge Ge Ni Ni Ge Ge Ni Ni Ge Ge Ni Ni Ge Ge Ni Ni Ge Ge Ni Ni Ge Ge Ni Ni Ge Ge Ni Ni Ge Ge Ni Ni Ge Ge Ni Ni Ge", "substrate_atoms": 60, "positions_from_the_learned_potential_A": [[-2.33, 7.01, 6.98], [-4.67, 4.68, 6.96], [-4.67, 4.68, 10.21], [-2.34, 7.02, 10.22], [-2.34, 7.01, 13.53], [-4.67, 4.67, 13.53], [-4.67, 4.67, 16.84], [-2.34, 7.01, 16.84], [-2.37, 7.01, 20.17], [-4.69, 4.68, 20.16], [-4.61, 4.54, 23.47], [-2.35, 7.0, 23.6], [-2.33, 11.69, 6.98], [-4.67, 9.35, 6.96], [-4.67, 9.35, 10.21], [-2.34, 11.69, 10.22], [-2.34, 11.68, 13.53], [-4.67, 9.35, 13.53], [-4.67, 9.35, 16.84], [-2.34, 11.68, 16.84], [-2.36, 11.67, 20.11], [-4.66, 9.34, 20.21], [-4.68, 9.24, 23.7], [-2.36, 11.63, 23.35], [-7.01, 7.01, 6.98], [0.0, 0.01, 6.96], [-9.34, 4.68, 10.21], [-7.01, 7.02, 10.22], [-7.01, 7.01, 13.53], [0.0, 0.0, 13.53], [0.0, 0.0, 16.84], [-7.01, 7.01, 16.84], [-7.01, 7.03, 20.11], [-9.32, 4.68, 20.18], [0.01, 0.16, 23.56], [-7.1, 7.09, 23.32], [2.34, 7.01, 6.98], [0.0, 4.68, 6.96], [0.0, 4.68, 10.21], [2.34, 7.02, 10.22], [2.34, 7.01, 13.53], [-0.0, 4.67, 13.53], [-0.0, 4.67, 16.84], [2.34, 7.01, 16.84], [2.41, 7.01, 20.13], [0.01, 4.73, 20.1], [-0.03, 4.78, 23.32], [2.49, 7.01, 23.45], [-2.33, 2.34, 6.98], [0.0, 9.35, 6.96], [0.0, 9.35, 10.21], [-2.34, 2.34, 10.22], [-2.34, 2.34, 13.53], [-0.0, 9.35, 13.53], [-0.0, 9.35, 16.84], [-2.34, 2.34, 16.84], [-2.32, 2.34, 20.1], [0.0, 9.32, 20.12], [0.0, 9.35, 23.33], [-2.32, 2.38, 23.28], [-1.91, 8.09, 36.24], [-1.01, 6.0, 35.69], [0.13, 8.28, 35.15], [-0.74, 10.44, 34.62], [-0.6, 6.82, 33.49], [-1.47, 8.99, 32.92], [-0.31, 11.31, 32.3], [0.55, 9.13, 31.66], [-1.9, 8.09, 30.66], [-1.07, 5.92, 29.96], [0.08, 8.25, 29.36], [-0.77, 10.44, 28.85], [-0.71, 6.9, 27.6], [-1.56, 9.14, 27.05], [-0.27, 11.33, 26.7], [0.69, 9.25, 26.41], [-4.25, 3.42, 36.24], [1.33, 10.68, 35.69], [-2.21, 3.61, 35.15], [-3.08, 5.76, 34.62], [-2.94, 2.15, 33.49], [-3.8, 4.32, 32.92], [-2.64, 6.64, 32.3], [-1.79, 4.45, 31.66], [-4.27, 3.43, 30.62], [1.29, 10.61, 30.02], [-2.23, 3.56, 29.39], [-3.07, 5.73, 28.71], [-2.75, 2.09, 27.6], [-3.87, 4.21, 27.17], [-2.59, 6.51, 26.26], [-1.84, 4.24, 26.11], [1.21, 6.54, 36.24], [2.1, 4.45, 35.69], [3.24, 6.72, 35.15], [2.37, 8.88, 34.62], [2.51, 5.26, 33.49], [1.65, 7.44, 32.92], [2.81, 9.75, 32.3], [3.66, 7.57, 31.66], [1.16, 6.54, 30.64], [2.05, 4.39, 30.02], [3.21, 6.66, 29.44], [2.37, 8.84, 28.91], [2.54, 5.27, 27.66], [1.59, 7.35, 27.32], [2.98, 9.5, 26.65], [3.44, 7.31, 25.89], [-1.13, 1.86, 36.24], [4.44, 9.12, 35.69], [0.91, 2.05, 35.15], [0.04, 4.21, 34.62], [0.18, 0.59, 33.49], [-0.69, 2.76, 32.92], [0.47, 5.08, 32.3], [1.33, 2.9, 31.66], [-1.14, 1.87, 30.66], [4.45, 9.01, 30.05], [0.9, 2.04, 29.46], [0.03, 4.17, 28.79], [0.18, 0.55, 27.86], [-0.43, 2.64, 27.05], [0.34, 5.05, 26.6], [1.57, 3.15, 25.85], [-5.03, 9.65, 36.24], [-4.13, 7.56, 35.69], [-2.99, 9.84, 35.15], [-3.86, 11.99, 34.62], [-3.72, 8.38, 33.49], [-4.58, 10.55, 32.92], [-3.42, 12.87, 32.3], [-2.57, 10.69, 31.66], [-5.01, 9.63, 30.65], [-4.13, 7.45, 29.98], [-2.99, 9.78, 29.39], [-3.92, 11.88, 28.77], [-3.61, 8.28, 27.68], [-4.46, 10.4, 26.95], [-3.78, 12.84, 26.57], [-2.42, 11.07, 25.87], [-7.36, 4.98, 36.24], [-1.79, 12.23, 35.69], [-5.32, 5.17, 35.15], [-6.19, 7.32, 34.62], [-6.06, 3.71, 33.49], [-6.92, 5.88, 32.92], [-5.76, 8.19, 32.3], [-4.9, 6.01, 31.66], [-7.34, 4.98, 30.66], [-1.88, 12.17, 29.96], [-5.36, 5.11, 29.33], [-6.22, 7.31, 28.9], [-6.24, 3.78, 27.55], [-7.09, 6.01, 27.18], [-5.69, 8.16, 26.73], [-4.94, 6.05, 26.29]], "relaxed_positions_A": [[-2.33, 7.01, 6.98], [-4.67, 4.68, 6.96], [-4.67, 4.68, 10.21], [-2.34, 7.02, 10.22], [-2.34, 7.01, 13.53], [-4.67, 4.67, 13.53], [-4.67, 4.67, 16.84], [-2.34, 7.01, 16.84], [-2.37, 7.0, 20.19], [-4.69, 4.67, 20.15], [-4.59, 4.54, 23.48], [-2.34, 6.99, 23.64], [-2.33, 11.69, 6.98], [-4.67, 9.35, 6.96], [-4.67, 9.35, 10.21], [-2.34, 11.69, 10.22], [-2.34, 11.68, 13.53], [-4.67, 9.35, 13.53], [-4.67, 9.35, 16.84], [-2.34, 11.68, 16.84], [-2.35, 11.68, 20.11], [-4.65, 9.33, 20.2], [-4.68, 9.23, 23.72], [-2.35, 11.63, 23.39], [-7.01, 7.01, 6.98], [0.0, 0.01, 6.96], [-9.34, 4.68, 10.21], [-7.01, 7.02, 10.22], [-7.01, 7.01, 13.53], [0.0, 0.0, 13.53], [0.0, 0.0, 16.84], [-7.01, 7.01, 16.84], [-7.01, 7.02, 20.11], [-9.32, 4.67, 20.16], [0.01, 0.16, 23.55], [-7.06, 7.04, 23.3], [2.34, 7.01, 6.98], [0.0, 4.68, 6.96], [0.0, 4.68, 10.21], [2.34, 7.02, 10.22], [2.34, 7.01, 13.53], [0.0, 4.67, 13.53], [0.0, 4.67, 16.84], [2.34, 7.01, 16.84], [2.41, 7.01, 20.14], [0.01, 4.73, 20.1], [-0.03, 4.75, 23.35], [2.49, 7.02, 23.44], [-2.33, 2.34, 6.98], [0.0, 9.35, 6.96], [0.0, 9.35, 10.21], [-2.34, 2.34, 10.22], [-2.34, 2.34, 13.53], [0.0, 9.35, 13.53], [0.0, 9.35, 16.84], [-2.34, 2.34, 16.84], [-2.32, 2.34, 20.1], [0.0, 9.31, 20.1], [-0.0, 9.34, 23.3], [-2.31, 2.34, 23.26], [-1.91, 8.1, 36.26], [-1.01, 6.01, 35.71], [0.13, 8.29, 35.17], [-0.74, 10.45, 34.65], [-0.6, 6.83, 33.51], [-1.47, 9.0, 32.94], [-0.31, 11.32, 32.32], [0.55, 9.14, 31.68], [-1.89, 8.1, 30.68], [-1.07, 5.9, 29.97], [0.07, 8.24, 29.38], [-0.75, 10.44, 28.84], [-0.73, 6.9, 27.59], [-1.55, 9.16, 27.06], [-0.27, 11.35, 26.72], [0.69, 9.25, 26.36], [-4.25, 3.43, 36.26], [1.32, 10.69, 35.71], [-2.21, 3.62, 35.17], [-3.08, 5.77, 34.65], [-2.94, 2.16, 33.51], [-3.8, 4.33, 32.94], [-2.65, 6.65, 32.32], [-1.79, 4.47, 31.68], [-4.29, 3.46, 30.64], [1.27, 10.62, 30.05], [-2.26, 3.57, 29.41], [-3.07, 5.76, 28.71], [-2.74, 2.09, 27.62], [-3.89, 4.23, 27.23], [-2.62, 6.5, 26.25], [-1.89, 4.19, 26.09], [1.2, 6.55, 36.26], [2.1, 4.46, 35.71], [3.24, 6.74, 35.17], [2.37, 8.89, 34.65], [2.51, 5.28, 33.51], [1.65, 7.45, 32.94], [2.81, 9.76, 32.32], [3.66, 7.58, 31.68], [1.16, 6.56, 30.67], [2.03, 4.39, 30.05], [3.18, 6.67, 29.47], [2.37, 8.87, 28.91], [2.55, 5.29, 27.67], [1.56, 7.36, 27.36], [2.99, 9.5, 26.65], [3.38, 7.27, 25.9], [-1.13, 1.87, 36.26], [4.44, 9.13, 35.71], [0.91, 2.06, 35.17], [0.04, 4.22, 34.65], [0.17, 0.6, 33.51], [-0.69, 2.77, 32.94], [0.47, 5.09, 32.32], [1.33, 2.91, 31.68], [-1.14, 1.89, 30.67], [4.43, 9.01, 30.06], [0.91, 2.04, 29.48], [0.01, 4.15, 28.78], [0.18, 0.55, 27.87], [-0.41, 2.63, 27.02], [0.35, 5.05, 26.64], [1.58, 3.13, 25.81], [-5.03, 9.66, 36.26], [-4.13, 7.57, 35.71], [-2.99, 9.85, 35.17], [-3.86, 12.01, 34.65], [-3.72, 8.39, 33.51], [-4.58, 10.56, 32.94], [-3.42, 12.88, 32.32], [-2.57, 10.7, 31.68], [-5.02, 9.65, 30.66], [-4.13, 7.46, 30.01], [-2.98, 9.79, 29.41], [-3.94, 11.87, 28.77], [-3.61, 8.27, 27.68], [-4.46, 10.4, 26.91], [-3.84, 12.83, 26.58], [-2.44, 11.05, 25.88], [-7.36, 4.99, 36.26], [-1.79, 12.25, 35.71], [-5.32, 5.18, 35.17], [-6.2, 7.33, 34.65], [-6.06, 3.72, 33.51], [-6.92, 5.89, 32.94], [-5.76, 8.2, 32.32], [-4.9, 6.02, 31.68], [-7.34, 4.98, 30.68], [-1.89, 12.15, 29.96], [-5.39, 5.11, 29.34], [-6.2, 7.34, 28.91], [-6.27, 3.8, 27.52], [-7.1, 6.04, 27.22], [-5.7, 8.18, 26.77], [-4.99, 6.04, 26.24]], "largest_force_eV_per_A": 0.028}, "run_times": ["structure search with the learned potential PET-MAD and D3 (156 atoms): 253 s on 16 vCPUs (AMD EPYC).", "r²SCAN+rVV10 potentials and edges of a bulk crystal in our DFT code (2 atoms): 7 s on 16 vCPUs (Intel Xeon).", "HSE06 band edges of a bulk crystal in our DFT code (2 atoms): 6 s on 16 vCPUs (AMD EPYC).", "r²SCAN+rVV10 relaxation of a slab in our DFT code, 3 runs (60 to 156 atoms): 33 to 624 s each on 16 vCPUs (AMD EPYC, Intel Xeon).", "r²SCAN+rVV10 single point of a slab in our DFT code (156 atoms): 410 s on 60 vCPUs (Intel Xeon).", "r²SCAN+rVV10 single point of a slab in our DFT code, 2 runs (60 to 96 atoms): 82 to 211 s each on 16 vCPUs (AMD EPYC)."]}